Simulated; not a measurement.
{"series": "Adsorption of compounds of Zr on hydroxylated monoclinic HfO₂(-111), with 2.3 terminal OH, 2.3 bridging OH and 2.3 H₂O per nm²", "what_changes": "the ligands", "about": "These values are gathered from the members' own records, and the series may have further members that aren't given here. A pair of members is compared in the methods that have both. The methods disagree on it if two put it in opposite orders, each by more than any stated margin, and it's otherwise too close to tell if one is within that margin. Signs are counted likewise. A percentage is null where the mean size is within the margin. Agreement between methods doesn't show that they're right.", "quantities": [{"quantity": "adsorption energy, in eV", "methods_and_checks": ["Plane-wave PAW DFT, with one adsorbate in a periodic slab's cell. A learned potential proposed the poses, r²SCAN+rVV10 relaxed the best, and the other functionals took its lowest structure, which they relaxed again on metals and left as it was elsewhere, so another form may be lower in them. Each value is for the lowest structure found in which the adsorbate stays whole, counted from the clean slab and the free adsorbate, and is negative for binding. A member that reacted in every start, or in effect in its lowest structure, is missing. Reactions weren't searched for and no barrier was calculated, so a member with no remark on a lower product may be only metastable too. Members can also differ in their cell, as each one's coverage shows, and unlike surfaces in their slab's thickness and in how fully they're ended."], "members": [{"member": "ZrCl4", "note": "0.8 per nm²; Zr bonded to the surface's O at 2.13 Å, hydrogen-bonded, with 1 O–H bond of the slab opened; its class is unchecked against measurements", "r²SCAN+rVV10": -2.78, "rev-vdW-DF2": -2.23, "RPBE-D3": -1.94, "HSE06-D3": -2.97, "ωB97M-V": -2.99}, {"member": "Zr(NMe2)4", "note": "0.8 per nm²; Zr bonded to the surface's O at 2.22 Å, hydrogen-bonded; the search also met a lower product of a reaction, at -2.08 eV in r²SCAN+rVV10; its class is unchecked against measurements", "r²SCAN+rVV10": -1.79, "rev-vdW-DF2": -1.16, "RPBE-D3": -1.16, "HSE06-D3": -1.81, "ωB97M-V": -1.88}, {"member": "ZrCp(NMe2)3", "note": "0.8 per nm²; hydrogen-bonded; its class is unchecked against measurements", "r²SCAN+rVV10": -1.05, "rev-vdW-DF2": -0.82, "RPBE-D3": -0.97, "HSE06-D3": -1.16, "ωB97M-V": -1.06}], "agreement": {"margin": 0.05, "all methods": {"on_each_member's_sign": {"agree": 3, "disagree": 0}, "on_each_pair's_order": {"agree": 3, "disagree": 0}}, "rev-vdW-DF2 against r²SCAN+rVV10": {"on_each_member's_sign": {"agree": 3, "disagree": 0}, "on_each_pair's_order": {"agree": 3, "disagree": 0}, "mean_difference": 0.47, "mean_absolute_difference_as_percent_of_the_mean_size": 25.1, "mean_absolute_difference_in_changes_between_members_as_percent_of_their_mean_size": 23.1}, "RPBE-D3 against r²SCAN+rVV10": {"on_each_member's_sign": {"agree": 3, "disagree": 0}, "on_each_pair's_order": {"agree": 3, "disagree": 0}, "mean_difference": 0.517, "mean_absolute_difference_as_percent_of_the_mean_size": 27.6, "mean_absolute_difference_in_changes_between_members_as_percent_of_their_mean_size": 43.9}, "HSE06-D3 against r²SCAN+rVV10": {"on_each_member's_sign": {"agree": 3, "disagree": 0}, "on_each_pair's_order": {"agree": 3, "disagree": 0}, "mean_difference": -0.107, "mean_absolute_difference_as_percent_of_the_mean_size": 5.7, "mean_absolute_difference_in_changes_between_members_as_percent_of_their_mean_size": 9.8}, "ωB97M-V against r²SCAN+rVV10": {"on_each_member's_sign": {"agree": 3, "disagree": 0}, "on_each_pair's_order": {"agree": 3, "disagree": 0}, "mean_difference": -0.103, "mean_absolute_difference_as_percent_of_the_mean_size": 5.5, "mean_absolute_difference_in_changes_between_members_as_percent_of_their_mean_size": 11.6}}}]}